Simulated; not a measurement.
{"property": "how strain changes a point defect's energies", "host": "zinc-blende GaAs", "formula": "GaAs", "defect": "a vacancy of Ga", "symbol": "v_Ga", "method": "Plane-wave PAW DFT, in a supercell of 256 sites with one k-point away from Γ, Gaussian smearing of 0.01 eV and no symmetry, at 0 K and without vibrations, dispersion or spin–orbit coupling. Each charge starts from its own lowest site, structure and spin, which a search of many sites, rebonded shapes and random moves had found in r²SCAN and HSE06, without strain and with an older build. Other low shapes or spins were tried again here, and any that came lower was taken. HSE06 relaxed the atoms to 0.005 eV/Å without strain, and to 0.01 at each strain of the series. DD-r²SCAN and r²SCAN each moved the atoms again, without strain. Each method has its own lattice and elastic constants, and its cutoff's middle is 390 eV in HSE06, 450 eV in DD-r²SCAN and 450 eV in r²SCAN. DD-r²SCAN is a dielectric-dependent global hybrid on r²SCAN, whose 8.6% of exact exchange is the inverse of r²SCAN's optical permittivity. G₀W₀ gives only the slope of the host's gap, on r²SCAN's orbitals and lattice and among 6×6×6 k-points, and warned that its gap or screening isn't converged. Each relaxed cell was searched for lower electronic states, with an open shell's net spin held. A strained one starts from the unstrained structure and magnetic order, so another form may come lower under strain. Dipoles come from the stress less the perfect supercell's, averaged over the defect's own symmetry. Charged formation energies have Kumagai and Oba's correction, with r²SCAN's static permittivity and its slope in the strain. Their dipoles take the band edge's own slope, in place of the program's estimated offset.", "known_error": "Against measurements, and as a share of their mean size, HSE06 missed the volumes of 12 dopants in Si, Ge, GaAs and diamond by 20% on average, the pressure shifts of 16 levels in Si, Ge, GaAs and InP by 19%, and the traceless dipoles of 6 defects in Si and diamond by 26%, with every clear sign right. Most of those levels' shifts are largely the band's own. No other host was checked, and so no oxide or nitride.", "definitions": "Strain and stress are positive in tension. The conventional cell's a lies along x and its b in the plane of x and y, and tensors are listed as xx, yy, zz, yz, xz and xy. The elastic dipole is minus the formation energy's slope in the strain, with the atoms' chemical potentials fixed. The relaxation volume is that energy's slope in the pressure, where 1 Å³ is 6.24 meV/GPa. It's the crystal's change of volume at a fixed number of sites. An atom's listed neighbours are only its nearest, and may leave out bonds that are over about a tenth longer. So these volumes and the series leave out the new site that a vacancy's atom may take elsewhere, which its formation volume and enthalpy would include. A charged defect's values depend on where its electrons go, and have the Fermi level tied to the valence band's top unless they name the conduction band. Where a strain splits either edge, dipoles and slopes take its mean, while the series takes the highest valence state and the lowest conduction one. Under biaxial strain the crystal is a film on the named plane with a free face, and under uniaxial stress a bar along the named direction with free sides, both by linear elasticity. Slopes are for the printed orientation under each equivalent plane or direction. The series takes at each sign the one that lowers the energy most, as if the defect could turn. Each charge is oriented and turned by itself, so the difference of two charges' printed slopes needn't be a level's.", "notes": ["By the search it can also take the charge 0, at which it wasn't strained.", "At a biaxial strain of -2% in HSE06, the charge -2 may have changed its form, as an atom moved 0.29 Å and its spin moved."], "host_crystal": {"space_group": "F-43m", "a_b_c_Å": {"HSE06": [5.684, 5.684, 5.684], "DD-r²SCAN": [5.658, 5.658, 5.658], "r²SCAN": [5.668, 5.668, 5.668]}, "volume_per_atom_Å3": {"HSE06": 22.95, "DD-r²SCAN": 22.64, "r²SCAN": 22.76}, "bulk_modulus_GPa": {"HSE06": 72, "DD-r²SCAN": 75, "r²SCAN": 72}, "elastic_constants_in_HSE06_GPa": {"C11": 117, "C12": 50, "C44": 60}, "band_gap_eV": {"HSE06": 1.28, "DD-r²SCAN": 1.4, "r²SCAN": 0.96}, "gap_under_pressure_meV_per_GPa": {"HSE06": 117.0, "DD-r²SCAN": 113.9, "r²SCAN": 110.7, "G₀W₀": 123.9}, "dipole_to_add_per_unit_charge_for_the_conduction_band_in_HSE06_eV": [8.4, 8.4, 8.4, 0.0, 0.0, 0.0]}, "states": [{"charge": -1, "net_spin_μB": 2, "structure_in_HSE06": {"point_group_within_0.04_Å": "mm2", "in_words": "A site of Ga, which in the perfect crystal has 4 neighbours at a mean 2.46 Å, is empty, with 2 As at 2.17 Å and 2 As at 2.43 Å from its middle. The largest moments, in μB, are 0.50 on As and 0.50 on As.", "nearest_atoms_Å": ["As 1.27 -1.21 1.27", "As -1.27 -1.21 -1.27", "As 1.41 1.40 -1.41", "As -1.41 1.40 1.41"]}, "elastic_dipole_eV": {"HSE06": [-4.5, -6.8, -4.5, 0.0, 2.4, 0.0], "DD-r²SCAN": [-4.6, -7.0, -4.6, 0.0, 2.7, 0.0], "r²SCAN": [-5.4, -7.6, -5.4, 0.0, 2.9, 0.0]}, "relaxation_volume_Å3": {"HSE06": -11.7, "DD-r²SCAN": -11.5, "r²SCAN": -13.6}, "relaxation_volume_with_the_Fermi_level_at_the_conduction_band_Å3": {"HSE06": -30.4, "DD-r²SCAN": -29.8, "r²SCAN": -31.4}, "slopes_of_the_formation_energy": {"meV_per_%_of_biaxial_strain": {"(0 0 1), (1 0 0)": {"HSE06": 75, "DD-r²SCAN": 77, "r²SCAN": 84}, "(0 1 0)": {"HSE06": 31, "DD-r²SCAN": 32, "r²SCAN": 43}}, "meV_per_%_of_strain_under_uniaxial_stress": {"[1 1 0], [1 -1 0], [0 1 1], [0 1 -1]": {"HSE06": 37, "DD-r²SCAN": 38, "r²SCAN": 41}, "[1 0 -1]": {"HSE06": 40, "DD-r²SCAN": 43, "r²SCAN": 50}, "[1 0 1]": {"HSE06": -10, "DD-r²SCAN": -11, "r²SCAN": -8}}}}, {"charge": -2, "net_spin_μB": 1, "structure_in_HSE06": {"point_group_within_0.04_Å": "3m", "in_words": "A site of Ga, which in the perfect crystal has 4 neighbours at a mean 2.46 Å, is empty, with 3 As at 2.18 Å and 1 As at 2.44 Å from its middle. The largest moments, in μB, are 0.51 on As.", "nearest_atoms_Å": ["As 1.29 1.24 -1.24", "As -1.24 1.24 1.29", "As -1.24 -1.29 -1.24", "As 1.41 -1.41 1.41"]}, "elastic_dipole_eV": {"HSE06": [-5.9, -5.9, -5.9, 1.9, -1.9, 1.9], "DD-r²SCAN": [-5.8, -5.8, -5.8, 2.0, -2.0, 2.0], "r²SCAN": [-6.3, -6.3, -6.3, 2.1, -2.1, 2.1]}, "relaxation_volume_Å3": {"HSE06": -13.1, "DD-r²SCAN": -12.5, "r²SCAN": -13.9}, "relaxation_volume_with_the_Fermi_level_at_the_conduction_band_Å3": {"HSE06": -50.6, "DD-r²SCAN": -49.0, "r²SCAN": -49.3}, "slopes_of_the_formation_energy": {"meV_per_%_of_biaxial_strain": {"(0 0 1), (0 1 0), (1 0 0)": {"HSE06": 68, "DD-r²SCAN": 67, "r²SCAN": 72}}, "meV_per_%_of_strain_under_uniaxial_stress": {"[1 1 0], [1 0 -1], [0 1 1]": {"HSE06": 14, "DD-r²SCAN": 12, "r²SCAN": 14}, "[1 -1 0], [0 1 -1], [1 0 1]": {"HSE06": 52, "DD-r²SCAN": 53, "r²SCAN": 56}}}}, {"charge": -3, "net_spin_μB": 0, "structure_in_HSE06": {"point_group_within_0.04_Å": "-43m", "in_words": "A site of Ga, which in the perfect crystal has 4 neighbours at a mean 2.46 Å, is empty, with 4 As at 2.18 Å from its middle.", "nearest_atoms_Å": ["As 1.26 1.26 -1.26", "As 1.26 -1.26 1.26", "As -1.26 1.26 1.26", "As -1.26 -1.26 -1.26"]}, "elastic_dipole_eV": {"HSE06": [-6.1, -6.1, -6.1, 0.0, 0.0, 0.0], "DD-r²SCAN": [-5.8, -5.8, -5.8, 0.0, 0.0, 0.0], "r²SCAN": [-6.0, -6.0, -6.0, 0.0, 0.0, 0.0]}, "relaxation_volume_Å3": {"HSE06": -13.5, "DD-r²SCAN": -12.4, "r²SCAN": -13.2}, "relaxation_volume_with_the_Fermi_level_at_the_conduction_band_Å3": {"HSE06": -69.8, "DD-r²SCAN": -67.2, "r²SCAN": -66.4}, "slopes_of_the_formation_energy": {"meV_per_%_of_biaxial_strain": {"(0 0 1), (0 1 0), (1 0 0)": {"HSE06": 70, "DD-r²SCAN": 66, "r²SCAN": 69}}, "meV_per_%_of_strain_under_uniaxial_stress": {"[1 1 0], [1 -1 0], [1 0 -1], [0 1 1], [0 1 -1], [1 0 1]": {"HSE06": 34, "DD-r²SCAN": 33, "r²SCAN": 34}}}}], "levels": [{"transition": "(-1/-2)", "above_the_valence_band_eV": {"HSE06": 0.49, "DD-r²SCAN": 0.51, "r²SCAN": 0.35}, "growth_of_its_distance_from_the_valence_band_meV_per_GPa": {"HSE06": -9, "DD-r²SCAN": -6, "r²SCAN": -1}, "growth_of_its_distance_from_the_conduction_band_meV_per_GPa": {"HSE06": 126, "DD-r²SCAN": 120, "r²SCAN": 112}}, {"transition": "(-2/-3)", "above_the_valence_band_eV": {"HSE06": 0.71, "DD-r²SCAN": 0.73, "r²SCAN": 0.55}, "growth_of_its_distance_from_the_valence_band_meV_per_GPa": {"HSE06": -3, "DD-r²SCAN": 0, "r²SCAN": 4}, "growth_of_its_distance_from_the_conduction_band_meV_per_GPa": {"HSE06": 120, "DD-r²SCAN": 114, "r²SCAN": 107}}], "agreement_of_the_methods": "Each of the defect's volumes and slopes has 3 methods. Of the 19 that aren't close to zero, they agree on every sign, and their range is a median 11% of the largest size. They differ on the order of the charges' volumes.", "series_in_HSE06": {"hydrostatic_pressure": {"volume_change_%": [-1.5, 0.0, 1.5], "pressure_GPa": [1.12, 0.0, -1.04], "band_gap_eV": [1.413, 1.285, 1.158], "charge_-1": {"change_in_formation_energy_meV": [-90, 0, 66], "mean_distance_from_an_empty_site_of_Ga_to_its_neighbours_Å": [2.244, 2.299, 2.353]}, "charge_-2": {"change_in_formation_energy_meV": [-99, 0, 77], "mean_distance_from_an_empty_site_of_Ga_to_its_neighbours_Å": [2.2, 2.243, 2.287]}, "charge_-3": {"change_in_formation_energy_meV": [-102, 0, 83], "mean_distance_from_an_empty_site_of_Ga_to_its_neighbours_Å": [2.147, 2.181, 2.216]}, "(-1/-2)_above_the_valence_band_eV": [0.485, 0.493, 0.504], "(-2/-3)_above_the_valence_band_eV": [0.711, 0.714, 0.72]}, "biaxial_strain_on_(0 0 1)_unless_another_is_named": {"strain_%": [-2.0, -1.0, 0.0, 1.0, 2.0], "stress_GPa": [-2.67, -1.29, 0.0, 1.2, 2.32], "volume_change_per_unit_strain": 1.15, "band_gap_eV": [1.392, 1.342, 1.285, 1.114, 0.947], "rise_of_the_valence_top_beyond_its_mean_slope_meV": [82, 39, 0, 72, 141], "what_spin–orbit_coupling_would_add_to_that_rise_meV": [1, 1, 0, -29, -48], "charge_-1": {"plane": ["(0 0 1)", "(0 0 1)", null, "(0 1 0)", "(0 1 0)"], "change_in_formation_energy_meV": [-374, -140, 0, -52, -120], "mean_distance_from_an_empty_site_of_Ga_to_its_neighbours_Å": [2.176, 2.246, 2.299, 2.338, 2.377]}, "charge_-2": {"change_in_formation_energy_meV": [-397, -164, 0, -91, -200], "mean_distance_from_an_empty_site_of_Ga_to_its_neighbours_Å": [2.154, 2.204, 2.243, 2.273, 2.304]}, "charge_-3": {"change_in_formation_energy_meV": [-428, -197, 0, -155, -318], "mean_distance_from_an_empty_site_of_Ga_to_its_neighbours_Å": [2.135, 2.157, 2.181, 2.206, 2.235]}, "(-1/-2)_above_the_valence_band_eV": [0.47, 0.469, 0.493, 0.454, 0.413], "(-2/-3)_above_the_valence_band_eV": [0.683, 0.681, 0.714, 0.65, 0.596]}, "uniaxial_stress_along_[1 1 0]_unless_another_is_named": {"strain_%": [-1.0, 0.0, 1.0], "stress_GPa": [-1.25, 0.0, 1.19], "volume_change_per_unit_strain": 0.56, "band_gap_eV": [1.27, 1.285, 1.2], "rise_of_the_valence_top_beyond_its_mean_slope_meV": [59, 0, 34], "what_spin–orbit_coupling_would_add_to_that_rise_meV": [-24, 0, -7], "charge_-1": {"direction": ["[1 0 -1]", null, "[1 0 1]"], "change_in_formation_energy_meV": [-106, 0, -46], "mean_distance_from_an_empty_site_of_Ga_to_its_neighbours_Å": [2.275, 2.299, 2.312]}, "charge_-2": {"direction": ["[1 -1 0]", null, "[1 1 0]"], "change_in_formation_energy_meV": [-184, 0, -58], "mean_distance_from_an_empty_site_of_Ga_to_its_neighbours_Å": [2.219, 2.243, 2.256]}, "charge_-3": {"change_in_formation_energy_meV": [-217, 0, -73], "mean_distance_from_an_empty_site_of_Ga_to_its_neighbours_Å": [2.17, 2.181, 2.193]}, "(-1/-2)_above_the_valence_band_eV": [0.416, 0.493, 0.482], "(-2/-3)_above_the_valence_band_eV": [0.68, 0.714, 0.699]}}, "run_times": ["r²SCAN relaxation and search for lower states of the perfect supercell, in the DFT code (256 atoms): 281 s on 32 vCPUs (AMD EPYC).", "r²SCAN relaxation, in the DFT code, 6 runs (255 atoms): 248 to 885 s each on 32 vCPUs (AMD EPYC).", "HSE06 relaxation and search for lower states of the perfect supercell, in the DFT code (256 atoms): 90 s on one H200.", "HSE06 relaxation and search for lower states, in the DFT code, 4 runs (255 atoms): 98 to 221 s each on one H200.", "HSE06 relaxations and searches for lower states under strain of the perfect supercell, in the DFT code, 7 runs (256 atoms): 164 to 315 s each on one H200.", "HSE06 relaxations and searches for lower states under strain, in the DFT code, 3 runs (255 atoms): 674 to 735 s each on one H200.", "r²SCAN relaxation, in the DFT code, 2 runs (255 atoms): 210 to 219 s each on 16 vCPUs (AMD EPYC).", "DD-r²SCAN relaxation and search for lower states of the perfect supercell, in the DFT code (256 atoms): 122 s on one H200.", "DD-r²SCAN relaxation and search for lower states, in the DFT code, 3 runs (255 atoms): 124 to 139 s each on one H200.", "r²SCAN relaxation and search for lower states, in the DFT code, 3 runs (255 atoms): 272 to 558 s each on 32 vCPUs (AMD EPYC)."]}